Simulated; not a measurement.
{"material": "I4/mcm TlSe(100) on R3m InSe(0001)", "family": "junctions of semiconductors and insulators", "design": {"substrate": "InSe R3m", "film": "TlSe", "fit": 1}, "method": "One abrupt interface between two stoichiometric slabs in vacuum, at 0 K, with the film strained to the substrate. Indices are on the axes of each space group's standard setting. Each crystal was relaxed beforehand in r²SCAN+rVV10 in VASP. The learned potential PET-MAD ranked its faces and endings, and with D3 chose the arrangement, and but for magnetic metals and some other magnets set the film's thinning and inner displacements and each slab's far face, which DFT holds as they are. r²SCAN+rVV10 in our DFT code (PAW, 480 eV, dipole correction) relaxed up to 6 Å on each side of the interface, and the same atoms of each slab alone, for up to three pairs of endings. The values are those of the pair with the highest work of separation less the cost of its two cuts, which is the potential's less what the bare slabs gain in DFT. Band edges are those of the unstrained bulk crystals in HSE06, plus any spin–orbit shift from r²SCAN in VASP, lined up by the atoms' potentials in each slab's middle, and followed to the interface along any field there.", "check_against_measurements": {"summary": "The valence offsets were compared with published measurements on 103 pairs, whatever face was measured, and the conduction offsets on 40, many of them derived from measured gaps. They were 0.91 and 0.93 eV off (root mean square). Half of the valence offsets were within 0.38 eV, but 19 missed by over 1 eV, and the worst by 3.9 eV. Sorted afterwards, those with a face that is said to be made neutral by a partly filled plane, or with a warning of a field, did no better than predicting no change, and those with a gap of over 6 eV were about 1.2 eV off. The work and the dipole are unchecked. About a fifth of the library was added after this comparison: most of its magnets, ordered alloys and semimetals, every crystal of over 24 atoms, and those with Pr, Nd or a noble gas.", "properties": {"valence offset": {"bar": "missed, with a mean error in a change of 0.92 eV, against a bar of 0.35 and 1.76 for predicting no change", "least_change_taken_as_resolved": "0.95 eV"}, "conduction offset": {"bar": "missed, with a mean error in a change of 0.70 eV, against a bar of 0.35 and 1.42 for predicting no change", "least_change_taken_as_resolved": "0.95 eV"}}}, "known_limit": "Our DFT code often warns that a k-mesh, which is shifted off Γ, lacks the crystal's symmetry. For 107 bulk crystals with that warning, the HSE06 gaps were within 0.1 eV of VASP's. Its effect on the slabs is untested.", "warnings": ["Spin–orbit coupling may close or invert TlSe's gap, which these edges don't allow for, so they may be out by a few tenths of an eV.", "Nothing tests how far the two crystals would react in time, or whether this interface could be grown. Other faces, endings or oxygen contents can give very different values."], "substrate": {"formula": "InSe", "space_group": "R3m", "lattice_lengths_A": [4.022, 4.022, 25.297], "face": "(0001)", "cells_in_the_ending": 1, "outer_planes_before_relaxing": "Se, In at 1.3 Å", "on_the_relaxed_bare_face": "each element's outermost atom lies at a depth of 0.0 Å for Se and 1.3 Å for In", "hse06_gap_eV": 1.12, "r2scan_rvv10_gap_without_spin_orbit_coupling_eV": 0.8, "spin_orbit_coupling_included": true, "bare_ionisation_energy_eV": 5.68, "bare_electron_affinity_eV": 4.55}, "film": {"formula": "TlSe", "space_group": "I4/mcm", "lattice_lengths_A": [8.043, 8.043, 7.039], "face": "(100)", "cells_in_the_ending": 1, "outer_planes_before_relaxing": "Se₂, Tl₄ at 1.4 Å, Se₂ at 2.9 Å", "on_the_relaxed_bare_face": "each element's outermost atom lies at a depth of 0.0 Å for Se and 1.3 Å for Tl", "note": "The lattice lengths are the unstrained crystal's, and the bare levels the strained film's.", "hse06_gap_eV": 0.52, "r2scan_rvv10_gap_without_spin_orbit_coupling_eV": 0.17, "spin_orbit_coupling_included": true, "bare_ionisation_energy_eV": 5.52, "bare_electron_affinity_eV": 5.0}, "fit": "1 cell of TlSe(100) on 4 of InSe(0001), with [001] along [10-10], in 56.0 Å² and 96 atoms; the film is strained by +0.0% and −1.0% in the plane and +0.8% along its normal", "values": {"valence_offset_eV": 0.27, "conduction_offset_eV": -0.33, "work_of_separation_J_per_m2": 0.23, "shortest_distance_across_A": 3.46, "interface_dipole_eV": 0.12, "alignment": "straddling (type I), with the lower conduction edge in TlSe and the higher valence edge in TlSe"}, "standard_errors": {}, "definitions": {"valence_offset_eV": "The film's valence edge less the substrate's.", "conduction_offset_eV": "The film's conduction edge less the substrate's.", "work_of_separation_J_per_m2": "The energy to part the interface into two relaxed slabs, with the film still strained.", "shortest_distance_across_A": "The shortest distance between an atom of the substrate and one of the film.", "interface_dipole_eV": "How far joining raises the film's levels against the substrate's, from where a common vacuum level puts them."}, "search": ["the learned potential PET-MAD, with D3's dispersion, relaxed 32 placings, and has a work of separation of 0.24 J/m² for this one", "InSe ends, before relaxing and in one cell of its face, in Se, In at 1.3 Å", "TlSe ends, before relaxing and in one cell of its face, in Se₂, Tl₄ at 1.4 Å, Se₂ at 2.9 Å"], "other_endings": [], "bonding": "shortest distance across 3.46 Å (Se–Se, the film's atom first); contacts within 1.17 times their covalent radii and 0.7 Å of both atoms' shortest: none", "structure": {"cell_A": [[0.0, 6.966, 0.0], [-8.044, 0.0, 0.0], [0.0, 0.0, 61.44]], "symbols": "Se In In Se Se In In Se Se In In Se Se In In Se Se In In Se Se In In Se Se In In Se Se In In Se Se In In Se Se In In Se Se In In Se Se In In Se Se Se Tl Tl Tl Tl Se Se Se Se Tl Tl Tl Tl Se Se Se Se Tl Tl Tl Tl Se Se Se Se Tl Tl Tl Tl Se Se Se Se Tl Tl Tl Tl Se Se Se Se Tl Tl Tl Tl Se Se", "substrate_atoms": 48, "positions_from_the_learned_potential_A": [[-2.01, 3.49, 6.71], [-4.02, 2.33, 7.99], [-4.02, 2.32, 10.78], [-0.0, 0.0, 12.05], [-4.02, 2.32, 15.16], [-2.01, 1.16, 16.43], [-2.01, 1.16, 19.21], [-4.02, 2.32, 20.48], [-2.01, 1.16, 23.59], [-4.02, 0.0, 24.86], [-6.01, 3.46, 27.65], [-2.01, 1.17, 28.92], [-4.02, 0.01, 6.71], [-6.03, 5.81, 7.99], [-6.03, 5.81, 10.78], [-2.01, 3.48, 12.05], [-6.03, 5.81, 15.16], [-4.02, 4.64, 16.43], [-4.02, 4.64, 19.21], [-6.03, 5.81, 20.48], [-4.02, 4.64, 23.59], [-6.03, 3.48, 24.86], [-0.02, 6.94, 27.65], [-4.03, 4.66, 28.92], [-6.03, 3.49, 6.71], [-8.04, 2.33, 7.99], [-0.0, 2.32, 10.78], [-4.02, 0.0, 12.05], [-0.0, 2.32, 15.16], [-6.03, 1.16, 16.43], [-6.03, 1.16, 19.21], [0.0, 2.32, 20.48], [-6.03, 1.16, 23.59], [-0.0, 6.96, 24.86], [-2.02, 3.48, 27.66], [-6.06, 1.13, 28.92], [-8.04, 0.01, 6.71], [-2.01, 5.81, 7.99], [-2.01, 5.81, 10.78], [-6.03, 3.48, 12.05], [-2.01, 5.81, 15.16], [-8.04, 4.64, 16.43], [0.0, 4.64, 19.21], [-2.01, 5.81, 20.48], [-0.0, 4.64, 23.59], [-2.01, 3.49, 24.86], [-4.02, 0.0, 27.66], [-8.02, 4.61, 28.92], [-0.45, 2.44, 54.71], [-5.55, 5.95, 54.73], [-3.01, 0.74, 53.18], [-3.03, 4.22, 53.18], [-7.0, 0.72, 53.34], [-7.01, 4.2, 53.37], [-5.57, 2.48, 51.82], [-0.4, 5.93, 51.87], [-4.44, 5.92, 50.7], [-1.57, 2.48, 50.71], [-7.02, 4.21, 49.25], [-7.02, 0.73, 49.24], [-3.0, 4.2, 49.21], [-3.0, 0.72, 49.27], [-1.57, 5.97, 47.77], [-4.44, 2.43, 47.78], [-0.41, 2.43, 46.66], [-5.59, 5.97, 46.66], [-3.0, 0.73, 45.19], [-3.0, 4.21, 45.19], [-7.03, 0.72, 45.16], [-7.02, 4.2, 45.22], [-5.59, 2.49, 43.72], [-0.41, 5.92, 43.72], [-4.43, 5.92, 42.6], [-1.57, 2.49, 42.61], [-7.02, 4.21, 41.14], [-7.02, 0.73, 41.14], [-3.0, 4.2, 41.11], [-3.0, 0.72, 41.17], [-1.57, 5.97, 39.67], [-4.44, 2.43, 39.67], [-0.41, 2.43, 38.55], [-5.59, 5.97, 38.55], [-3.0, 0.73, 37.09], [-3.0, 4.21, 37.08], [-7.03, 0.72, 37.05], [-7.02, 4.2, 37.12], [-5.6, 2.48, 35.61], [-0.41, 5.93, 35.61], [-4.48, 5.9, 34.47], [-1.53, 2.43, 34.47], [-6.98, 4.18, 33.13], [-7.08, 0.7, 33.12], [-2.96, 4.2, 32.99], [-3.07, 0.72, 33.01], [-1.55, 5.99, 31.65], [-4.47, 2.49, 31.65]], "relaxed_positions_A": [[-2.01, 3.49, 6.71], [-4.02, 2.33, 7.99], [-4.02, 2.32, 10.78], [0.0, 0.0, 12.05], [-4.02, 2.32, 15.16], [-2.01, 1.16, 16.43], [-2.01, 1.16, 19.21], [-4.02, 2.32, 20.48], [-2.01, 1.16, 23.59], [-4.02, 0.01, 24.86], [-6.01, 3.47, 27.63], [-2.01, 1.18, 28.91], [-4.02, 0.01, 6.71], [-6.03, 5.81, 7.99], [-6.03, 5.81, 10.78], [-2.01, 3.48, 12.05], [-6.03, 5.81, 15.16], [-4.02, 4.64, 16.43], [-4.02, 4.64, 19.21], [-6.03, 5.81, 20.48], [-4.02, 4.64, 23.59], [-6.03, 3.48, 24.85], [-0.02, 6.95, 27.63], [-4.03, 4.66, 28.91], [-6.03, 3.49, 6.71], [-8.04, 2.33, 7.99], [0.0, 2.32, 10.78], [-4.02, 0.0, 12.05], [0.0, 2.32, 15.16], [-6.03, 1.16, 16.43], [-6.03, 1.16, 19.21], [0.0, 2.32, 20.48], [-6.03, 1.16, 23.59], [-0.0, 6.96, 24.85], [-2.01, 3.49, 27.65], [-6.06, 1.13, 28.9], [-8.04, 0.01, 6.71], [-2.01, 5.81, 7.99], [-2.01, 5.81, 10.78], [-6.03, 3.48, 12.05], [-2.01, 5.81, 15.16], [-8.04, 4.64, 16.43], [0.0, 4.64, 19.21], [-2.01, 5.81, 20.48], [0.0, 4.64, 23.59], [-2.01, 3.49, 24.86], [-4.02, 0.01, 27.65], [-8.01, 4.62, 28.9], [-0.46, 2.44, 54.67], [-5.55, 5.95, 54.69], [-3.02, 0.74, 53.14], [-3.03, 4.22, 53.14], [-7.0, 0.72, 53.3], [-7.01, 4.2, 53.33], [-5.58, 2.48, 51.79], [-0.41, 5.93, 51.83], [-4.45, 5.92, 50.66], [-1.58, 2.48, 50.67], [-7.03, 4.21, 49.21], [-7.03, 0.73, 49.2], [-3.01, 4.2, 49.17], [-3.01, 0.72, 49.24], [-1.58, 5.97, 47.74], [-4.44, 2.43, 47.74], [-0.42, 2.43, 46.62], [-5.6, 5.97, 46.62], [-3.01, 0.73, 45.16], [-3.01, 4.21, 45.15], [-7.03, 0.72, 45.12], [-7.03, 4.2, 45.18], [-5.6, 2.48, 43.68], [-0.42, 5.91, 43.69], [-4.44, 5.92, 42.57], [-1.57, 2.49, 42.57], [-7.03, 4.21, 41.1], [-7.03, 0.73, 41.1], [-3.01, 4.2, 41.07], [-3.01, 0.72, 41.13], [-1.58, 5.97, 39.63], [-4.44, 2.43, 39.63], [-0.42, 2.43, 38.51], [-5.6, 5.97, 38.52], [-3.01, 0.73, 37.05], [-3.01, 4.21, 37.05], [-7.03, 0.72, 37.02], [-7.03, 4.2, 37.08], [-5.59, 2.48, 35.58], [-0.43, 5.92, 35.58], [-4.5, 5.92, 34.5], [-1.52, 2.44, 34.5], [-6.99, 4.18, 33.13], [-7.07, 0.7, 33.12], [-2.98, 4.2, 33.02], [-3.04, 0.71, 33.03], [-1.54, 5.97, 31.68], [-4.49, 2.48, 31.68]], "largest_force_eV_per_A": 0.03}, "run_times": ["structure search with the learned potential PET-MAD and D3 (96 atoms): 133 s on 16 vCPUs (AMD EPYC).", "r²SCAN+rVV10 potentials and edges of a bulk crystal in our DFT code, 2 runs (4 to 8 atoms): 8 to 18 s each on 16 vCPUs (Intel Xeon).", "HSE06 band edges of a bulk crystal in our DFT code, 2 runs (4 to 8 atoms): 10 to 13 s each on 16 vCPUs (AMD EPYC).", "r²SCAN+rVV10 relaxation of a slab in our DFT code, 3 runs (48 to 96 atoms): 27 to 136 s each on 16 vCPUs (AMD EPYC).", "r²SCAN+rVV10 single point of a slab in our DFT code, 3 runs (48 to 96 atoms): 44 to 224 s each on 16 vCPUs (AMD EPYC, Intel Xeon)."]}